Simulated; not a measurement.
{"formula": "BaTaH7", "space_group": "P2_1", "property": "orbital make-up of the electronic states", "method": {"name": "r²SCAN, with Löwdin's projections of the states", "program": "our DFT code", "known_error": "In our tests on 61 crystals, our DFT code and VASP agreed within 0.05 eV on a centre and 1 point on a share nine times in ten, but another choice of orbitals often changes a share by 10 to 60% of itself, and typically moves a centre by 0.1 eV, or by 0.3 for an early metal's d and 0.7 for a metal's p."}, "notes": ["Our DFT code projects the states on free atoms' orbitals, made orthogonal by Löwdin's method, and our own script averages over energy, so counts and shares are approximate.", "A shell's centre is the mean energy of the middle 80% of its filled states, over all its element's atoms, and its marks are the means around their 10% and 90% points. Its count includes its share of the bonds, so a formally empty shell has one too.", "Energies are from the valence-band top, and states are counted down to −12 eV, or −17 for Ba 5p and Ta 5d. A shell may have gaps between its marks, so its centre is a mean and needn't be a level. Weight in a distant band can pull a mark far out, and the centre too.", "The shares of the highest filled and the lowest empty state are means over any states that are degenerate with them. Those within 0.3 eV can differ, since a flatter band nearby can outweigh that state.", "The rest of the states lies in shells that aren't named, such as most elements' outer s, or in no orbital, as between the atoms. Most metals' empty p shells aren't projected on, so their neighbours' counts and shares take in part of that weight.", "The empty d shell of Ba is projected on for the shares, and not for the counts.", "The d shell of Ba is wide enough to take in part of the neighbours' states, so its weight in the filled states can be too high.", "These states are calculated without spin–orbit coupling, which would split Ba 5p and Ta 5d.", "The remaining notes are on the crystal's structure and ground state.", "The gap in r²SCAN is typically 20 to 30% too narrow, by our tests."], "structure": {"cell": {"a": 5.737, "b": 5.157, "c": 7.026, "beta": 111.79}, "sites": [["Ba", "2a", 0.1418, 0, 0.2967], ["Ta", "2a", 0.4089, -0.0136, 0.8743], ["H", "2a", 0.0869, 0.0024, 0.8783], ["H", "2a", 0.1949, 0.8054, 0.6532], ["H", "2a", 0.2508, 0.2135, 0.6581], ["H", "2a", 0.2863, 0.3797, 0.9505], ["H", "2a", 0.3587, 0.7545, 0.0709], ["H", "2a", 0.4341, 0.466, 0.3134], ["H", "2a", 0.4955, 0.6398, 0.8537]], "relaxed_in": "r²SCAN", "starting_structure": "a guess, made by putting other elements into another crystal's structure, and relaxing or resizing it with learned potentials"}, "values": {"filled_shells": {"Ba 5p": {"electrons_per_atom": 6.0, "centre_eV": -12.73, "lower_mark_eV": -12.9, "upper_mark_eV": -11.8}, "Ta 5d": {"electrons_per_atom": 4.0, "centre_eV": -3.36, "lower_mark_eV": -4.7, "upper_mark_eV": -1.7}, "H 1s": {"electrons_per_atom": 1.2, "centre_eV": -3.5, "lower_mark_eV": -6.0, "upper_mark_eV": -1.5}}, "shares_within_0.3_eV_of_the_valence_band_top_percent": {"H 1s": 67, "Ta 5d": 20, "Ba 5d": 11, "the rest": 3}, "shares_within_0.3_eV_of_the_conduction_band_bottom_percent": {"Ta 5d": 77, "Ba 5d": 20, "H 1s": 2, "the rest": 2}, "shares_of_the_highest_filled_state_percent": {"H 1s": 64, "Ta 5d": 22, "Ba 5d": 12, "the rest": 2}, "shares_of_the_lowest_empty_state_percent": {"Ta 5d": 72, "Ba 5d": 26, "H 1s": 1, "the rest": 1}}, "ground_state": {"method": "r²SCAN", "program": "our DFT code", "energy_above_hull_meV_per_atom": 0, "magnetic_order": "none"}, "notes_on_the_results": {"notes": ["The highest energy at which Ba 5p holds most of the states is −12.58 eV, and the next band begins 3.90 eV above that."]}, "run_times": {"this_property": ["Our DFT code, r²SCAN single point with density of states, 2 runs (18 atoms, 100 k-points, 1,089-point k-mesh for the density of states): 26 to 39 s each on 16 vCPUs.", "Of these, the runs added for the analysis of the shells (methods run: r²SCAN) used 10 vCPU-minutes.", "Of these, the runs added for the analysis of the band edges (methods run: r²SCAN) used 6.9 vCPU-minutes.", "A calculation may also rest on runs that weren't added for it."]}}